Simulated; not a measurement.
{"formula": "Ba8PtSi2O14", "space_group": "C2/m", "property": "Bader charges", "method": {"name": "r²SCAN, with Bader's analysis of the density", "program": "our DFT code", "known_error": "In our tests on over 100 crystals, our DFT code's and VASP's mean charges of an element differed by 0.01 e in the median, and by about 0.3 e at most, in perchlorates, where our DFT code's match a calculation with all the electrons."}, "notes": ["Sites are numbered by element in the order of the structure's list, and are given only where an element's atoms differ by 0.05 e or more.", "A Bader charge is not an oxidation state: in a salt it's usually smaller, and in an alloy it also counts how the atoms share the space.", "Our own script averages the atoms' charges, and gives any maximum of the density on a bond between two like atoms of a non-metal or metalloid to those atoms.", "The values leave out spin–orbit coupling.", "The remaining notes are on the crystal's structure and ground state.", "In our tests on compounds of Rh, Ir, Pd, Pt or Au with oxygen or a halogen, the gap in r²SCAN was typically 30 to 50% narrower than HSE06's, which may itself be too wide."], "values": {"mean_charges_e": {"Ba": 1.57, "Pt": 1.43, "Si": 3.28, "O": -1.46}, "charges_of_unlike_sites_e": {"O1": -1.25, "O2": -1.63, "O3": -1.63, "O4": -1.24, "O5": -1.63}, "mean_basin_volumes_Å3": {"Ba": 23.6, "Pt": 12.6, "Si": 2.8, "O": 15.3}}, "structure": {"cell": {"a": 20.067, "b": 5.995, "c": 7.517, "beta": 111.21}, "sites": [["Ba", "4i", 0.0942, 0, 0.4643], ["Ba", "4i", 0.1685, 0, 0.991], ["Ba", "4i", 0.3166, 0, 0.7008], ["Ba", "4i", 0.4775, 0, 0.1988], ["Pt", "2a", 0, 0, 0], ["Si", "4i", 0.3301, 0, 0.2913], ["O", "4i", 0.036, 0, 0.7694], ["O", "4i", 0.3296, 0, 0.0738], ["O", "4i", 0.4108, 0, 0.4535], ["O", "8j", 0.0782, 0.2284, 0.1362], ["O", "8j", 0.2114, 0.2764, 0.6779]], "relaxed_in": "r²SCAN", "starting_structure": "a guess, made by putting other elements into another crystal's structure, and relaxing or resizing it with learned potentials"}, "ground_state": {"method": "r²SCAN", "program": "our DFT code", "energy_above_hull_meV_per_atom": 0, "magnetic_order": "none"}, "notes_on_the_results": {"notes": ["The remaining notes are on the crystal's structure and ground state.", "The crystal's relaxation began in space group C2 with 25 atoms in the primitive cell, and ended within 0.03 Å of the higher symmetry of space group C2/m."]}, "run_times": {"this_property": ["Our DFT code, r²SCAN single point with Bader charges (25 atoms, 100 k-points): 21 s on 16 vCPUs (AMD EPYC)."]}}